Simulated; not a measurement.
{"formula": "La4NiZn", "space_group": "F-43m", "property": "Bader charges", "method": {"name": "r²SCAN, with Bader's analysis of the density", "program": "our DFT code", "known_error": "In our tests on over 100 crystals, our DFT code's and VASP's mean charges of an element differed by 0.01 e in the median, and by about 0.3 e at most, in perchlorates, where our DFT code's match a calculation with all the electrons."}, "notes": ["Sites are numbered by element in the order of the structure's list, and are given only where an element's atoms differ by 0.05 e or more.", "A Bader charge is not an oxidation state: in a salt it's usually smaller, and in an alloy it also counts how the atoms share the space.", "Our own script averages the atoms' charges, and gives any maximum of the density on a bond between two like atoms of a non-metal or metalloid to those atoms.", "Electrons between the atoms, as in an electride, count as an atom's unless the density has a maximum there."], "values": {"mean_charges_e": {"La": 0.67, "Ni": -1.62, "Zn": -1.04}, "charges_of_unlike_sites_e": {"La1": 0.89, "La2": 0.45, "La3": 0.75}, "mean_basin_volumes_Å3": {"La": 29.2, "Ni": 24.5, "Zn": 27.5}, "electrons_outside_the_atoms_per_formula_unit": 0.02}, "structure": {"cell": {"a": 13.93}, "sites": [["La", "16e", 0.0991, 0.0991, 0.0991], ["La", "24f", 0.3119, 0, 0], ["La", "24g", 0.5529, 0.25, 0.25], ["Ni", "16e", 0.8916, 0.8916, 0.8916], ["Zn", "16e", 0.3238, 0.3238, 0.3238]], "relaxed_in": "r²SCAN", "starting_structure": "a guess, made by putting other elements into a known structure and scaling its cell"}, "ground_state": {"method": "r²SCAN", "program": "our DFT code", "energy_above_hull_meV_per_atom": 22, "magnetic_order": "none"}, "notes_on_the_results": {"notes": ["The density has maxima away from the nuclei, whose 0.02 electrons per formula unit belong to no atom."]}, "run_times": {"this_property": ["Our DFT code, r²SCAN single point with Bader charges (24 atoms, 5×5×5 k-mesh): 2.7 min on 4 vCPUs (Intel Xeon)."]}}